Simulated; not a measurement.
{"reaction": "RuCl2(CO)2 + NH3 → RuH(NH2)Cl2(CO)2", "what": "Oxidative addition in the gas: the metal inserts into the N–H bond of NH3.", "about": "One reaction of two uncharged molecules in the gas. The first is a precursor for atomic layer or chemical vapour deposition, a fragment of one or the product of its earlier exchanges, and the other a co-reactant, etchant, by-product or radical that it may meet. Such reactions run where doses overlap, and are only analogues of those on a surface. The reaction was listed by rule, so the same pair may react faster in another way, and its molecules may never have been made. Each is taken as a monomer, though some, such as BH3 and many of Al's, dimerise. Formulas show which atoms are joined, and no multiple bonds.", "method": {"program": "PySCF 2.15.1, in Gaussian basis sets with density fitting. Elements beyond Kr have scalar-relativistic core potentials, and lighter ones no relativity.", "search": "The learned potential OrbMol-v2 searched each molecule's shapes, conformers and spins. It sought the path from random guesses with the bonds half made, and by drawing the free molecules together, and followed each saddle down on both sides. Isomers of one complex are taken to interconvert freely.", "structures": "The lowest few forms of each molecule and the lowest path's saddles were relaxed in ωB97X-D3(BJ), in def2-TZVP with def2-SVP on C and H. So were that path's intermediates, and the reactants' complex and the deepest one where the potential binds them by over 34 kJ/mol, in one whole spin. That functional also gave the harmonic vibrations (by finite differences), the dipoles, the Mayer bond orders and the Hirshfeld charges, whose free atoms are spherical, spin-restricted Hartree–Fock ones.", "energies": "Single points on those structures in def2-TZVPD, with no counterpoise correction. ωB97M-V is the main method, and each molecule has the spin that is lowest in it. Open shells are unrestricted, and so is a singlet saddle, pair's complex or molecule with a partly filled d shell, where ωB97X-D3(BJ) finds that lower. Those states were tested for stability only in that functional, from which the others start. The d⁰ molecules of Cr, Ru and Os were tested too, unless a doubt says otherwise, but are taken as open shells only where all four functionals prefer that by 8 kJ/mol or more, since exact exchange favours it. Other singlet molecules are restricted and untested. r²SCAN has no exact exchange, and usually puts barriers too low. Spin–orbit coupling is left out, but for the levels of free O, OH and halogen atoms, which are from separate first-order PBE0 runs in our DFT code.", "CCSD(T)": "On restricted Hartree–Fock orbitals with a frozen core, in def2-TZVPP, plus MP2's change on going to def2-QZVPP. It isn't extrapolated to a complete basis. Transition metals' outer s and p shells, and the d shells of Ga to Br and In to I, are correlated in these valence bases with no counterpoise correction, which overbinds their saddles and complexes (by up to 26 kJ/mol, or 39%, in a few tests in MP2).", "thermal_terms": "Ideal gases at 1 bar, of rigid rotors with unscaled harmonic vibrations, each in one conformer. The entropy of modes under about 100 cm⁻¹ is damped by Grimme's formula. All the methods share these terms.", "rates": "Transition-state theory from the free reactants over each saddle, with Eckart's tunnelling. That is in series with their meeting, as hard spheres 5 Å across, and with the products' parting, by detailed balance with such a meeting (or for a single product, with its falling apart at kT/h). They're forward rates, in the limit of high pressure, with any complex in a steady state. An error of 10 kJ/mol changes one eightfold at 300 °C. The shared entropies' error can be tenfold too, and isn't in the spread."}, "known_errors": ["Against measurements on small molecules, ωB97M-V missed three of our five marks. Its reaction enthalpies are off by 7 kJ/mol on average (8%) in 27 cases with no transition metal, which passed, and by 20 (24%) in 14 with one, which missed. Its 16 rates of abstraction are off threefold on average, which passed. Its 12 other rates are off twentyfold, and their changes between like cases by 106%, which missed. The worst are its only two of transition metals: Ti(NMe2)4 with NH3 is ten million times too slow, for no known reason, and Fe(CO)4 with H2, which changes spin, 20,000 times too fast. Its 20 activation energies are off by 7 kJ/mol (42%), which missed. In that order CCSD(T), which lacks that Ti case, is off by 6%, 16%, elevenfold, eightfold and 21%. Four more cases have no calculated rate. Nearly all the rates are of silanes and germanes, and none is of Mo, W, Ru, Rh or Ir, nor of an exchange between centres, a silylation, an addition to an oxo or a transfer of O.", "In 47 random cases with a rate, most of them small, a separate search from other random starts gave one over ten times higher in 1 (2%), by 300,000 times, and over ten times lower in 2.", "DFT refines only the potential's lowest saddle for a stage, unless that fails. "], "molecules": {"RuCl2(CO)2": {"spin": "singlet", "charges_e": ["Ru +0.47"], "dipole_D": 1.13, "symmetry_number": 2}, "NH3": {"spin": "singlet", "reacting_bonds": ["N–H 1.01 Å, order 1.00"], "charges_e": ["N -0.33"], "dipole_D": 1.7, "symmetry_number": 3}, "RuH(NH2)Cl2(CO)2": {"spin": "singlet", "reacting_bonds": ["Ru–N 1.85 Å, order 1.22", "Ru–H 1.57 Å, order 0.83"], "charges_e": ["Ru +0.42"], "dipole_D": 5.66, "symmetry_number": 1}}, "the_parted_bond_in_the_product": "N–H 2.37 Å, order 0.08", "reaction_enthalpy_at_298_K_kJ_mol": {"ωB97M-V": 56.8, "PW6B95-D3(BJ)": 65.5, "PBE0-D3(BJ)": 62.9, "r²SCAN-D4": 45.3, "CCSD(T)": 35.9, "range": "29.6 kJ/mol, 56% of their mean size", "signs": "agree"}, "of_which_zero_point_kJ_mol": 3.9, "reaction_entropy_at_298_K_J_mol_K": -151.1, "ωB97M-V_reaction_free_energy_at_1_bar_kJ_mol": {"100 °C": 113.1, "200 °C": 127.9, "300 °C": 142.4, "400 °C": 156.7}, "paths": [{"whole_spin": "singlet", "tries": 256, "path": "The lowest found. A lower one may exist.", "stages": [{"saddle_between": "the reactants' complex and the product, by descents in DFT", "imaginary_mode_cm-1": "890i", "enthalpy_over_the_free_reactants_at_298_K_kJ_mol": {"ωB97M-V": 78.6, "PW6B95-D3(BJ)": 86.4, "PBE0-D3(BJ)": 81.3, "r²SCAN-D4": 67.0, "CCSD(T)": 60.3, "range": "26.1 kJ/mol, 35% of their mean size", "signs": "agree"}, "of_which_zero_point_kJ_mol": -0.2, "entropy_at_298_K_J_mol_K": -156.0, "parting": ["N–H 1.65 Å, order 0.32"], "forming": ["Ru–N 1.94 Å, order 0.87", "Ru–H 1.60 Å, order 0.61"], "charge_on_the_first_reactants_atoms_e": -0.06, "structure_Å": "Ru 0.00 0.00 0.00; C -1.05 -1.19 1.03; O -1.64 -1.89 1.70; C -1.47 0.87 -0.88; O -2.35 1.37 -1.40; Cl 1.85 -1.02 1.01; Cl -0.28 -1.76 -1.51; N 0.94 1.65 0.39; H 0.53 2.57 0.50; H 1.77 1.54 0.97; H -0.21 0.91 1.30"}], "lowest_complexes_found": [{"what": "the reactants' complex", "enthalpy_over_the_free_reactants_at_298_K_kJ_mol": {"ωB97M-V": -156.4, "PW6B95-D3(BJ)": -146.8, "PBE0-D3(BJ)": -150.8, "r²SCAN-D4": -144.9, "range": "11.5 kJ/mol, 8% of their mean size", "signs": "agree"}, "entropy_at_298_K_J_mol_K": -142.7, "parting": ["N–H 1.02 Å, order 0.96"], "forming": ["Ru–N 2.15 Å, order 0.42", "Ru–H 2.66 Å, order 0.00"], "charge_on_the_first_reactants_atoms_e": -0.25}]}], "rates": {"°C": [100, 200, 300, 400], "log10_rate_constant_cm3_per_molecule_and_s": {"ωB97M-V": [-25.3, -22.8, -21.2, -20.0], "PW6B95-D3(BJ)": [-26.4, -23.7, -21.9, -20.6], "PBE0-D3(BJ)": [-25.7, -23.1, -21.4, -20.2], "r²SCAN-D4": [-23.7, -21.5, -20.1, -19.0], "CCSD(T)": [-22.7, -20.8, -19.5, -18.5], "range": [3.7, 2.9, 2.4, 2.1]}, "ωB97M-V_log10_chance_per_collision": [-16.0, -13.6, -12.0, -10.8], "ωB97M-V_limited_at_300_°C_by": "a saddle", "ωB97M-V_tunnelling_factor_at_the_highest_saddle": [1.7, 1.4, 1.2, 1.2]}, "doubts": ["A single product has to lose its energy in collisions, so at a reactor's low pressure the rate can be far lower, or the product may fall apart in another way.", "Some of these results are doubtful; see the notes after them."], "notes_on_the_results": {"doubts": ["At 100 °C and 1 bar a complex's free energy in ωB97M-V is 103 kJ/mol under both the free reactants' and the products'. So once collisions have cooled it the pair can be held there, and the products may come far more slowly than this rate, which counts only free reactants."]}, "run_times": ["search over shapes, conformers and spins, with the learned potential OrbMol-v2, 3 runs (4 to 11 atoms): 12 to 79 s each on 4 vCPUs (AMD EPYC, Intel Xeon).", "ωB97X-D3(BJ) relaxations and vibrations, and single points in four functionals, in PySCF (7 atoms): 2,445 s on 16 vCPUs (AMD EPYC).", "ωB97X-D3(BJ) relaxations and vibrations, and single points in four functionals, in PySCF (4 atoms): 16 s on 4 vCPUs (AMD EPYC).", "ωB97X-D3(BJ) relaxations and vibrations, and single points in four functionals, in PySCF (11 atoms): 2,737 s on 8 vCPUs (Intel Xeon).", "search for a reaction's path, with the learned potential OrbMol-v2, 3 runs (11 atoms): 132 to 258 s each on 16 vCPUs (Intel Xeon).", "ωB97X-D3(BJ) saddle search and vibrations, and single points in four functionals, in PySCF (11 atoms): 1,622 s on 8 vCPUs (AMD EPYC).", "ωB97X-D3(BJ) relaxation of a complex, its vibrations, and single points in four functionals, in PySCF (11 atoms): 1,074 s on 8 vCPUs (AMD EPYC).", "CCSD(T) in a triple-zeta basis, and MP2 in that and a quadruple-zeta one, in PySCF, 3 runs (7 to 11 atoms): 521 to 2,567 s each on 16 vCPUs (AMD EPYC).", "CCSD(T) in a triple-zeta basis, and MP2 in that and a quadruple-zeta one, in PySCF (4 atoms): 8 s on 4 vCPUs (AMD EPYC)."]}